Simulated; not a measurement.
{"film": "amorphous In–Sn–Zn oxide (In:Sn:Zn = 1:1:1)", "defect": "one H in an oxygen vacancy", "series": "Single H atoms in oxygen vacancies in amorphous In–Sn–Zn oxide (In:Sn:Zn = 1:1:1), from site to site", "method": "Plane-wave PAW DFT in our DFT code, at the one k-point (¼, ¼, ¼) and at the film's own fixed lattice. r²SCAN found the structures, with the middle of a smooth cutoff at 330 eV in the searches and then at 540 eV. HSE06, DD-PBE0 and HISS are single points at those structures, at 510 eV. DD-PBE0 has 1/ε∞ = 0.256 of exact exchange, by the film's calculated ε∞, and HISS is a double range-separated hybrid. An even number of electrons was relaxed without spin, and then tested for a lower magnetic state in r²SCAN, but in the hybrids only at saddles with a narrow gap. \"HSE06, relaxed\" is no single point, but has each structure converged again in HSE06. At each charge DFT relaxed starting structures about the site, and for a full shell that stayed there a learned potential proposed more. The lowest form at the site was taken, which needn't be the lowest in the cell. Where hops were searched, it then settled, step by step, into any lower minimum that it reaches with its electrons kept, either over less than 0.2 eV or, if that minimum is no hop away, by a way no higher than its lowest hop. Values are for the settled form unless they say otherwise. Only forms with the H on metal were searched, and a hydroxyl beside trapped electrons may lie lower, as one did by 1.1 eV in r²SCAN in a cell of amorphous SnO₂. Further electrons count as the defect's if a metal within 4.2 Å of the H has a good share of them, so their trap may be a new bond beside it. Some starts at −1 moved metals, an O or the H by 1 to 3 Å to make room for one, and how fast such a form arises is unknown. The learned potential followed up only the first round of those starts, and only where that gave a new or lower form. A hop moves an O or H by over 1.5 Å to another site, or changes what an H is bonded to. It keeps any trapped electrons at every minimum and saddle on its way, and in r²SCAN has a barrier back of at least 0.15 eV. Its barrier is r²SCAN's highest saddle over the start, with no zero-point energy or correction for images. Where it has several, those within 0.1 eV of that one were tested too, and some lower ones, as where its prefactor is large. Its rate adds the waiting time over any of them that lengthens the wait by a quarter or more in some method. An untested one may still be the slowest. A rate is along that one way, and counts no time in any minimum but the start. A hop's end may fall further. A single hop may be undone, so these aren't the activation energies of diffusion. Climbing-image nudged elastic bands (NEBs) ran towards the likeliest neighbouring minima. A saddle was sought at each hump, and any that converged was relaxed down both sides, until saddles, or NEBs with no hump, joined the two ends, or a few rounds had run. The lowest hops found are given, with each sort of end in turn. Rates are from harmonic transition-state theory with quantum modes and no thermal expansion, times Skodje and Truhlar's tunnelling factor for a parabolic barrier. A prefactor is one saddle's rate divided by exp(−barrier/kT), so it includes the zero-point energy, which the barrier leaves out. Every method's rate has r²SCAN's prefactor, in which any other mode within 15 cm⁻¹ of zero counts as 15. The modes are the whole cell's, at the lower cutoff. Structures and charges are r²SCAN's. A metal counts as bonded to O and to H within 2.65 and 2.45 Å for In, 2.6 and 2.35 Å for Sn and 2.5 and 2.25 Å for Zn. A bond to O is broken or made if it passes that by 0.15 Å on both sides. Coordinates are in Å from the O, the vacant site, the H or the middle of two H.", "film's_making": "The film is modelled by 6 cubic and periodic cells of 150 atoms, with no surface and no hydrogen of their own. They're fully oxidised (In at +3, Sn at +4, Zn at +2), so no cation dopes them, and they have no carriers. A learned potential cooled each from a melt, at 30 K/ps from 1,900 to 700 K, at no pressure. Its cations began mixed at random, and cells so small can't show whether they would separate. 1 more of this film's cells was dropped for beginning to crystallise. r²SCAN relaxed the cells to zero pressure, though a cube keeps a shear stress, mostly of 1 to 2 GPa, and aged them: it put a vacancy (neutral, and +2) or a proton at each O, or a hydride beside each metal atom, relaxed, undid that and relaxed again, and kept forms that were over 0.04 eV lower with no O–O or metal–metal bond. A wider search can still find lower ones. A sputtered or ALD film isn't made so, and its structure may differ.", "known_errors": "A random sample of defects was repeated, across some tens of amorphous oxides of In or Sn with various other cations. At the same structures, 55 r²SCAN barriers differed in VASP by 0.04 eV (root mean square; 5% of their mean). Against the RPA at the same structures, 227 barriers differed by 14% of their mean in r²SCAN, 8% in HSE06, 7% in DD-PBE0 and 18% in HISS (root mean squares). On average r²SCAN's were 7% lower, and HISS's 7% higher. The following tests are of the same methods in amorphous In–Ga–Zn oxides, and not in this film. At 34 sites r²SCAN's search was repeated with twice the effort and another seed. Of their 50 lowest barriers, 37 stayed within 0.05 eV. The rest moved by a median of 24%, and three several-fold, mostly as the defect began in another form. At the full cutoff and with opposite finite differences, 12 hops' r²SCAN prefactors moved by 0.08 of a decade (root mean square; 20%), but the harmonic approximation itself wasn't tested. Converged again in cells eight times as large, in r²SCAN at the lower cutoff, 61 barriers moved by 0.10 eV (root mean square; 12% of their mean), and most where the defect rearranges the film widely. Nine more had saddles whose filled level lay over r²SCAN's conduction edge or within 0.3 eV of it, and at least four of those ionised. Even with their electrons kept at the defect, the nine fell by 25% on average (17% in HSE06 at those structures), and two by over 75%.", "lab_check": "Nothing that this method gives for defects in this film has been checked against measurements. Against six measured amorphous oxides with Sn or Mg, HSE06's gaps were on average 31% too narrow, and HISS's and DD-PBE0's 12 and 15% off (root mean squares). What follows is of the same method in oxides of In, Ga and Zn alone. We found no measured barrier or rate that is known to be this defect's, so these values are unchecked. Models of films' anneals and transistors' drift that were built on like calculations have missed their tests against measurements.", "cell": {"atoms": "In20 Sn20 Zn20 O90", "side_Å": 12.32, "film's_density_g/cm³": 6.49}, "site": "cell 4, site 146 (In3Sn), an O that was chosen at random, apart from its cell's others", "charges": [{"charge": "+1", "start": {"vacant_O_site_in_the_perfect_film": {"its_metals_(and_how_many_O_each_has)": "Sn at 2.05 Å (6 O), In at 2.08 Å (6 O), In at 2.24 Å (6 O), In at 2.52 Å (6 O)", "Bader_charge_e": -1.31, "electron's_potential_energy_over_the_mean_at_O_eV": 0.28}, "hydrogen_is": "H on metal", "hydrogen": [{"nearest_O_Å": 2.515, "its_metals": "Sn at 1.85 Å (5 O), In at 2.01 Å (5 O)", "Bader_charge_e": -0.5}]}, "search": "48 relaxations at neighbouring places, 19 NEBs and 29 saddles", "ionising": "It can give electrons to the conduction band, as it becomes a hydroxyl. In r²SCAN the lowest such way found has its top 1.25 eV over the start. That is only an upper bound, and has no rate, since the band lies well over its true edge at this k-point.", "hops": [{"hop": "H moves among the metals", "saddles_on_the_way": 1, "H_moves_Å": [2.19], "film's_change": {"furthest_move": "Sn by 1.20 Å", "move_over_0.5_Å": "1 Sn, 4 O and 1 In", "bonds_broken": "1 In–O and 3 Sn–O", "bonds_made": "1 In–O, 2 Sn–O and 1 Zn–O"}, "saddle": {"its_unstable_mode_moves_most": "H", "hydrogen": [{"nearest_O_Å": 2.288, "its_metals": "Sn at 1.80 Å (6 O), In at 2.19 Å (5 O)", "Bader_charge_e": -0.41}], "atoms_within_3.5_Å_of_the_moving_H_xyz": "H 0.00 0.00 0.00; Sn 1.39 -1.03 0.51; In 0.70 1.73 -1.15; O -0.99 -1.53 1.38; O 2.11 0.05 -1.20; O 0.73 2.13 0.90; O 0.82 -2.39 -0.88; O -1.29 2.01 -1.60; In -2.56 0.41 -1.26; O -2.71 0.89 0.79; In -1.28 -2.75 -0.51; O 2.64 -0.13 1.75; Sn -2.46 -0.44 2.30; Zn 1.82 -1.55 -2.43", "imaginary_wavenumber_cm⁻¹": 100}, "end": {"hydrogen_is": "H on metal", "hydrogen": [{"nearest_O_Å": 2.219, "its_metals": "Sn at 1.70 Å (5 O)", "Bader_charge_e": -0.28}]}, "end_over_the_start_eV": {"r²SCAN": 0.69, "HSE06": 0.73, "DD-PBE0": 0.73, "HISS": 0.75, "HSE06, relaxed": 0.73}, "barrier_eV": {"r²SCAN": 1.01, "HSE06": 1.09, "DD-PBE0": 1.09, "HISS": 1.19, "HSE06, relaxed": 1.09}, "barrier's_range_across_methods": {"eV": 0.18, "percent_of_their_mean": 16}, "zero-point_change_eV": -0.04, "rates": {"100 °C": {"prefactor_THz": 170.0, "log10_of_the_rate_per_second": {"r²SCAN": 0.6, "HSE06": -0.5, "DD-PBE0": -0.5, "HISS": -1.8, "HSE06, relaxed": -0.5}, "range_in_decades": 2.4, "H's_rate_over_D's": 1.1}, "250 °C": {"prefactor_THz": 150.0, "log10_of_the_rate_per_second": {"r²SCAN": 4.4, "HSE06": 3.7, "DD-PBE0": 3.6, "HISS": 2.7, "HSE06, relaxed": 3.7}, "range_in_decades": 1.7, "H's_rate_over_D's": 1.1}, "400 °C": {"prefactor_THz": 140.0, "log10_of_the_rate_per_second": {"r²SCAN": 6.6, "HSE06": 6.0, "DD-PBE0": 6.0, "HISS": 5.2, "HSE06, relaxed": 6.0}, "range_in_decades": 1.3, "H's_rate_over_D's": 1.1}}}, {"hop": "from H on metal to a hydroxyl", "saddles_on_the_way": 2, "H_moves_Å": [2.4], "film's_change": {"furthest_move": "In by 1.26 Å", "move_over_0.5_Å": "1 In and 2 O", "bonds_broken": "3 In–O, 1 Sn–O and 1 Zn–O", "bonds_made": "2 In–O"}, "saddle": {"its_unstable_mode_moves_most": "H", "hydrogen": [{"nearest_O_Å": 1.495, "its_metals": "Sn at 1.80 Å (4 O), In at 2.27 Å (5 O)", "Bader_charge_e": -0.07}], "atoms_within_3.5_Å_of_the_moving_H_xyz": "H 0.00 0.00 0.00; O 0.66 1.31 0.28; Sn 0.91 -1.54 -0.06; In 0.82 1.03 -1.85; O -2.58 0.00 0.29; O -0.85 -2.41 0.91; O 2.03 -0.72 -1.76; O -1.21 1.15 -2.22; O 2.37 -1.05 1.16; In -0.58 2.70 1.29; In -2.47 -0.48 -1.77; In 2.43 1.13 1.56; Sn -2.37 -1.33 1.83", "imaginary_wavenumber_cm⁻¹": 1050}, "end": {"hydrogen_is": "a hydroxyl", "hydrogen": [{"nearest_O_Å": 0.98, "next_O_Å": 2.07, "between_those_O_Å": 3.01, "nearest_O's_metals": "In at 2.16 Å (6 O), In at 2.33 Å (5 O), In at 2.44 Å (6 O)", "Bader_charge_e": 0.57}], "trapped_electrons": {"of_the_highest_filled_level": "Sn with 4 O has 22% (and gains 0.89 e), In with 5 O has 4% (and gains 0.12 e)", "closest_of_those_metals": "Sn–In at 3.45 Å, against 3.80 in the perfect film"}}, "end_over_the_start_eV": {"r²SCAN": 0.3, "HSE06": 0.14, "DD-PBE0": 0.16, "HISS": 0.21, "HSE06, relaxed": 0.11}, "barrier_eV": {"r²SCAN": 1.4, "HSE06": 1.4, "DD-PBE0": 1.42, "HISS": 1.51, "HSE06, relaxed": 1.37}, "barrier's_range_across_methods": {"eV": 0.14, "percent_of_their_mean": 10}, "zero-point_change_eV": -0.05, "rates": {"100 °C": {"prefactor_THz": 620.0, "log10_of_the_rate_per_second": {"r²SCAN": -4.1, "HSE06": -4.1, "DD-PBE0": -4.3, "HISS": -5.6, "HSE06, relaxed": -3.8}, "range_in_decades": 1.9, "H's_rate_over_D's": 2.6}, "250 °C": {"prefactor_THz": 340.0, "log10_of_the_rate_per_second": {"r²SCAN": 1.0, "HSE06": 1.0, "DD-PBE0": 0.9, "HISS": 0.0, "HSE06, relaxed": 1.3}, "range_in_decades": 1.3, "H's_rate_over_D's": 1.9}, "400 °C": {"prefactor_THz": 270.0, "log10_of_the_rate_per_second": {"r²SCAN": 3.9, "HSE06": 3.9, "DD-PBE0": 3.8, "HISS": 3.1, "HSE06, relaxed": 4.1}, "range_in_decades": 1.0, "H's_rate_over_D's": 1.7}}}, {"hop": "from H on metal to a hydroxyl", "saddles_on_the_way": 2, "H_moves_Å": [2.6], "film's_change": {"furthest_move": "In by 1.34 Å", "move_over_0.5_Å": "1 In and 1 O", "bonds_broken": "3 In–O and 1 Zn–O", "bonds_made": "2 In–O and 2 Zn–O"}, "saddle": {"its_unstable_mode_moves_most": "H", "hydrogen": [{"nearest_O_Å": 1.326, "next_O_Å": 2.38, "between_those_O_Å": 2.89, "nearest_O's_metals": "In at 2.16 Å (5 O), In at 2.22 Å (5 O), In at 2.26 Å (6 O)", "its_metals": "Sn at 2.03 Å (5 O), In at 2.03 Å (5 O), In at 2.15 Å (5 O)", "Bader_charge_e": 0.03}], "atoms_within_3.5_Å_of_the_moving_H_xyz": "H 0.00 0.00 0.00; O -0.46 1.04 -0.67; Sn 1.19 -1.17 1.16; In -1.90 -0.61 -0.35; In 1.68 1.27 -0.48; O 1.29 1.15 1.62; O -2.07 -0.03 1.66; O 2.65 -0.61 -0.41; O -1.43 -0.93 -2.39; O -0.22 -2.23 2.35; O 1.48 -3.01 0.14", "imaginary_wavenumber_cm⁻¹": 1380}, "end": {"hydrogen_is": "a hydroxyl", "hydrogen": [{"nearest_O_Å": 0.97, "next_O_Å": 2.1, "between_those_O_Å": 2.71, "nearest_O's_metals": "In at 2.20 Å (5 O), In at 2.23 Å (6 O), In at 2.31 Å (5 O)", "Bader_charge_e": 0.56}], "trapped_electrons": {"of_the_highest_filled_level": "Sn with 5 O has 17% (and gains 0.68 e), In with 5 O has 12% (and gains 0.36 e)", "closest_of_those_metals": "Sn–In at 3.13 Å, against 3.80 in the perfect film"}}, "end_over_the_start_eV": {"r²SCAN": 0.17, "HSE06": 0.08, "DD-PBE0": 0.11, "HISS": 0.28, "HSE06, relaxed": 0.06}, "barrier_eV": {"r²SCAN": 1.6, "HSE06": 1.57, "DD-PBE0": 1.6, "HISS": 1.75, "HSE06, relaxed": 1.56}, "barrier's_range_across_methods": {"eV": 0.19, "percent_of_their_mean": 12}, "zero-point_change_eV": -0.08, "rates": {"100 °C": {"prefactor_THz": 6400.0, "log10_of_the_rate_per_second": {"r²SCAN": -5.8, "HSE06": -5.4, "DD-PBE0": -5.8, "HISS": -7.8, "HSE06, relaxed": -5.2}, "range_in_decades": 2.6, "H's_rate_over_D's": 5.0}, "250 °C": {"prefactor_THz": 1700.0, "log10_of_the_rate_per_second": {"r²SCAN": -0.2, "HSE06": 0.1, "DD-PBE0": -0.2, "HISS": -1.6, "HSE06, relaxed": 0.2}, "range_in_decades": 1.8, "H's_rate_over_D's": 2.3}, "400 °C": {"prefactor_THz": 1100.0, "log10_of_the_rate_per_second": {"r²SCAN": 3.1, "HSE06": 3.3, "DD-PBE0": 3.1, "HISS": 2.0, "HSE06, relaxed": 3.4}, "range_in_decades": 1.4, "H's_rate_over_D's": 1.8}}, "notes": ["Its prefactor is unusually large, as the modes are much softer at the saddle. The harmonic rate may be too high, or another of its saddles may limit it."]}]}], "note_on_the_runs": "A run of rough relaxations has up to four, with the time of all and the steps of the longest.", "run_times": ["rough r²SCAN relaxations of a search, in our DFT code, 15 runs (150 atoms): 383 to 1,458 s each on 4 vCPUs (AMD EPYC, Intel Xeon).", "rough r²SCAN bands, with their saddles and descents, in our DFT code, 19 runs (150 atoms): 510 to 5,771 s each on 4 vCPUs (AMD EPYC, Intel Xeon).", "r²SCAN saddle search and single point, in our DFT code, 4 runs (150 atoms): 209 to 244 s each on 8 vCPUs (AMD EPYC).", "single points in HSE06, DD-PBE0, HISS, with the search for lower states, in our DFT code, 4 runs (150 atoms): 611 to 790 s each on 16 vCPUs (AMD EPYC, Intel Xeon).", "HSE06 saddle search and single point, in our DFT code, 3 runs (150 atoms): 546 to 806 s each on 16 vCPUs (AMD EPYC).", "r²SCAN relaxation and single point, in our DFT code, 3 runs (150 atoms): 239 to 632 s each on 8 vCPUs (Intel Xeon).", "HSE06 relaxation and single point, in our DFT code, 3 runs (150 atoms): 413 to 425 s each on 16 vCPUs (AMD EPYC).", "the whole cell's rough r²SCAN force constants, by finite differences, in our DFT code, 4 runs (150 atoms): 157 to 203 s each on one H100.", "single points in HSE06, DD-PBE0, HISS, with the search for lower states, in our DFT code, 2 runs (150 atoms): 1,306 to 1,332 s each on 32 vCPUs (AMD EPYC)."]}